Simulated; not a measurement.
{"material": "Fm-3m NiO(100) on I4mm Pb₂ZrTiO₆(110) [perovskite (100)]", "family": "junctions of semiconductors and insulators", "design": {"substrate": "Pb2ZrTiO6", "film": "NiO", "fit": 1}, "method": "One abrupt interface between two stoichiometric slabs in vacuum, at 0 K, with the film strained to the substrate. Indices are on the axes of each space group's standard setting. Each crystal was relaxed beforehand in r²SCAN+rVV10 in VASP. The learned potential PET-MAD ranked its faces and endings, and with D3 chose the arrangement, and but for magnetic metals and some other magnets set the film's thinning and inner displacements and each slab's far face, which DFT holds as they are. r²SCAN+rVV10 in our DFT code (PAW, 480 eV, dipole correction) relaxed up to 6 Å on each side of the interface, and the same atoms of each slab alone, for up to three pairs of endings. The values are those of the pair with the highest work of separation less the cost of its two cuts, which is the potential's less what the bare slabs gain in DFT. Band edges are those of the unstrained bulk crystals in HSE06, plus any spin–orbit shift, lined up by the atoms' potentials in each slab's middle, and followed to the interface along any field there. The spin–orbit shifts of Pb₂ZrTiO₆ are HSE06's own, on that build. They're how far the whole zone's edges move, against the mean potential, when the coupling is turned on.", "check_against_measurements": {"summary": "The valence offsets were compared with published measurements on 103 pairs, whatever face was measured, and the conduction offsets on 40, many of them derived from measured gaps. They were 0.91 and 0.93 eV off (root mean square). Half of the valence offsets were within 0.38 eV, but 19 missed by over 1 eV, and the worst by 3.9 eV. Sorted afterwards, those with a face that is said to be made neutral by a partly filled plane, or with a warning of a field, did no better than predicting no change, and those with a gap of over 6 eV were about 1.2 eV off. The work and the dipole are unchecked. About a fifth of the library was added after this comparison: most of its magnets, ordered alloys and semimetals, every crystal of over 24 atoms, and those with Pr, Nd or a noble gas.", "properties": {"valence offset": {"bar": "missed, with a mean error in a change of 0.92 eV, against a bar of 0.35 and 1.76 for predicting no change", "least_change_taken_as_resolved": "0.95 eV"}, "conduction offset": {"bar": "missed, with a mean error in a change of 0.70 eV, against a bar of 0.35 and 1.42 for predicting no change", "least_change_taken_as_resolved": "0.95 eV"}}}, "known_limit": "Our DFT code often warns that a k-mesh, which is shifted off Γ, lacks the crystal's symmetry. For 107 bulk crystals with that warning, the HSE06 gaps were within 0.1 eV of VASP's. Its effect on the slabs is untested.", "warnings": ["HSE06 can miss a magnet's gap by over 1 eV. It makes those of iron(III)'s and chromium(III)'s oxides too wide, and those of manganese(II)'s compounds too narrow.", "Pb₂ZrTiO₆ is a small ordered cell, which stands for a crystal whose mixed atoms are usually disordered. Its gap and band edges may differ from a random one's by a few tenths of an eV.", "Nothing tests how far the two crystals would react in time, or whether this interface could be grown. Other faces, endings or oxygen contents can give very different values."], "caution": "Some of these results are doubtful; see the notes after them.", "substrate": {"formula": "Pb2ZrTiO6", "space_group": "I4mm", "lattice_lengths_A": [5.683, 5.683, 8.287], "face": "(110)", "cells_in_the_ending": 1, "outer_planes_before_relaxing": "ZrTiO₄, Pb₂O₂ at 2.0 Å", "on_the_relaxed_bare_face": "each element's outermost atom lies at a depth of 0.0 Å for O, 0.1 Å for Zr, 0.2 Å for Ti and 1.7 Å for Pb", "hse06_gap_eV": 3.11, "r2scan_rvv10_gap_without_spin_orbit_coupling_eV": 2.58, "spin_orbit_coupling_included": true, "bare_ionisation_energy_eV": 5.81, "bare_electron_affinity_eV": 2.7}, "film": {"formula": "NiO", "space_group": "Fm-3m", "lattice_lengths_A": [4.149, 4.149, 4.149], "face": "(100)", "cells_in_the_ending": 1, "outer_planes_before_relaxing": "Ni₂O₂, Ni₂O₂ at 2.1 Å", "on_the_relaxed_bare_face": "each element's outermost atom lies at a depth of 0.0 Å for O and 0.0 Å for Ni", "space_group_note": "The group is that without the spins. The cell was relaxed in a magnetic order of lower symmetry.", "note": "The lattice lengths are the unstrained crystal's, and the bare levels the strained film's.", "hse06_gap_eV": 4.62, "r2scan_rvv10_gap_without_spin_orbit_coupling_eV": 2.4, "spin_orbit_coupling_included": false, "bare_ionisation_energy_eV": 6.03, "bare_electron_affinity_eV": 1.41}, "fit": "2 cells of NiO(100) on 1 of Pb₂ZrTiO₆(110), with [011] along [1-11], in 33.3 Å² and 122 atoms; the film is strained by −0.1% and −3.1% in the plane and +1.1% along its normal", "values": {"valence_offset_eV": 0.36, "conduction_offset_eV": 1.87, "work_of_separation_J_per_m2": 2.3, "shortest_distance_across_A": 2.1, "interface_dipole_eV": 0.58, "alignment": "staggered (type II), with the lower conduction edge in Pb₂ZrTiO₆ and the higher valence edge in NiO"}, "standard_errors": {}, "definitions": {"valence_offset_eV": "The film's valence edge less the substrate's.", "conduction_offset_eV": "The film's conduction edge less the substrate's.", "work_of_separation_J_per_m2": "The energy to part the interface into two relaxed slabs, with the film still strained.", "shortest_distance_across_A": "The shortest distance between an atom of the substrate and one of the film.", "interface_dipole_eV": "How far joining raises the film's levels against the substrate's, from where a common vacuum level puts them."}, "search": ["the learned potential PET-MAD, with D3's dispersion, relaxed 32 placings of 2 pairs of endings, and has a work of separation of 2.22 J/m² for this one", "Pb₂ZrTiO₆ ends, before relaxing and in one cell of its face, in ZrTiO₄, Pb₂O₂ at 2.0 Å", "NiO ends, before relaxing and in one cell of its face, in Ni₂O₂, Ni₂O₂ at 2.1 Å", "Pb₂ZrTiO₆'s indices are on its ordered cell's axes, and its (110) is the (100) face of its parent perovskite", "the potential has no spin, and was given Mg in place of Ni"], "other_endings": ["in the same DFT with Pb₂ZrTiO₆ ending in Pb₂O₂, ZrTiO₄ at 2.1 Å, which ranks 1.27 J/m² behind: valence offset +0.50 eV, conduction offset +2.01 eV, dipole +0.94 eV and work of separation 1.02 J/m², with a bare ionisation energy of 5.60 eV for Pb₂ZrTiO₆ and Ni–O nearest across (its joined cell's furthest atom, of O, moved 0.27 Å)"], "bonding": "shortest distance across 2.10 Å (O–Ti, the film's atom first); contacts within 1.17 times their covalent radii and 0.7 Å of both atoms' shortest: O–Ti 3.0 per nm² at 2.10 Å, Ni–O 12.0 per nm² at 2.11–2.13 Å, O–Zr 3.0 per nm² at 2.17 Å", "magnetism": ["bulk NiO is antiferromagnetic, with 1.6 µB on Ni, which came lowest from 3 collinear starts in VASP's r²SCAN before it was relaxed, by 170 meV for each magnetic atom; longer and non-collinear orders weren't tried, and the real crystal's may differ", "in our DFT code's spheres, which differ from VASP's, its magnetic atoms nearest the interface have 1.6 µB on Ni, against 1.5 µB on Ni at the bare face; inside the slab they have 1.6 µB on Ni", "NiO's cells are counted as magnetic ones, and its slab's moments needn't cancel", "with spins started as in the bulk, the joined cell has 0.0 µB, and its parts 0.0"], "moments_of_the_structures_atoms_bohr_magnetons": [-0.0, 0.0, -0.0, 0.0, -0.0, -0.0, 0.0, 0.0, -0.0, 0.0, 0.0, -0.0, 0.0, 0.0, -0.0, -0.0, 0.0, 0.0, 0.0, 0.0, 0.0, -0.0, -0.0, 0.0, 0.0, -0.0, -0.0, 0.0, -0.0, 0.0, -0.0, 0.0, -0.0, 0.0, -0.0, 0.0, -0.0, 0.0, 0.0, -0.0, -0.0, 0.0, -0.0, -0.0, 0.0, -0.01, -0.04, 0.04, 0.04, -0.04, 1.54, 0.06, -1.54, -0.06, 1.56, -0.03, -1.56, 0.03, 1.55, -0.0, -1.55, 0.0, 1.55, -0.0, -1.55, 0.0, 1.55, 0.0, -1.55, 0.0, 1.55, 0.0, -1.55, -0.0, 1.55, -0.01, -1.55, -0.01, 1.55, 0.01, -1.56, -0.0, 1.55, -0.02, -1.56, 0.07, 1.54, 0.06, -1.54, -0.06, 1.56, -0.03, -1.56, 0.03, 1.55, -0.0, -1.55, 0.0, 1.55, -0.0, -1.55, 0.0, 1.55, -0.0, -1.55, -0.0, 1.55, 0.0, -1.55, -0.0, 1.55, 0.01, -1.55, 0.01, 1.57, 0.01, -1.55, -0.01, 1.55, -0.07, -1.55, 0.03], "structure": {"cell_A": [[5.772, 0.0, 0.0], [-0.177, 5.769, 0.0], [0.0, 0.0, 50.4]], "symbols": "O Pb Pb O Zr Ti O O O O O Pb Pb O Zr Ti O O O O O Pb Pb O Zr Ti O O O O O Pb Pb O Zr Ti O O O O O Pb Pb O Zr Ti O O O O Ni O Ni O Ni O Ni O Ni O Ni O Ni O Ni O Ni O Ni O Ni O Ni O Ni O Ni O Ni O Ni O Ni O Ni O Ni O Ni O Ni O Ni O Ni O Ni O Ni O Ni O Ni O Ni O Ni O Ni O Ni O Ni O Ni O Ni O Ni O Ni O", "substrate_atoms": 50, "positions_from_the_learned_potential_A": [[4.8, 1.56, 6.55], [4.1, 3.86, 6.65], [1.29, 1.42, 6.58], [1.71, 3.7, 6.68], [4.5, 1.13, 8.55], [1.47, 4.09, 8.51], [3.43, 2.86, 8.6], [-0.03, 5.16, 8.45], [2.82, 5.53, 8.47], [0.63, 2.26, 8.65], [1.75, 3.92, 10.52], [1.43, 1.33, 10.66], [4.19, 4.09, 10.61], [4.72, 1.11, 10.64], [1.51, 4.14, 12.6], [4.49, 1.24, 12.6], [0.11, 5.5, 12.6], [3.18, 2.52, 12.6], [0.28, 2.45, 12.6], [3.16, 5.42, 12.6], [4.69, 1.05, 14.55], [4.25, 4.28, 14.6], [1.45, 1.39, 14.6], [1.72, 3.93, 14.66], [4.48, 1.25, 16.61], [1.52, 4.12, 16.61], [3.08, 2.61, 16.61], [0.2, 5.4, 16.61], [3.07, 5.33, 16.61], [0.36, 2.53, 16.61], [1.72, 3.93, 18.56], [1.45, 1.39, 18.62], [4.25, 4.28, 18.62], [4.69, 1.05, 18.68], [1.53, 4.12, 20.62], [4.51, 1.29, 20.6], [0.03, 5.39, 20.68], [3.22, 2.57, 20.65], [0.29, 2.42, 20.62], [3.12, 5.44, 20.64], [4.61, 1.04, 22.57], [4.41, 4.36, 22.47], [1.62, 1.46, 22.95], [1.65, 3.95, 22.73], [4.53, 1.26, 24.57], [1.56, 4.19, 24.58], [3.04, 2.6, 24.69], [0.19, 5.46, 24.69], [2.98, 5.43, 24.73], [0.3, 2.61, 24.7], [3.01, 5.51, 43.84], [1.61, 4.07, 43.85], [3.1, 2.63, 43.84], [1.7, 1.19, 43.84], [1.61, 4.07, 41.72], [3.1, 2.63, 41.69], [1.7, 1.19, 41.72], [3.01, 5.51, 41.7], [3.1, 2.63, 39.59], [1.7, 1.19, 39.57], [3.01, 5.51, 39.59], [1.61, 4.07, 39.57], [1.7, 1.19, 37.46], [3.01, 5.51, 37.46], [1.61, 4.07, 37.46], [3.1, 2.63, 37.46], [3.01, 5.51, 35.37], [1.61, 4.07, 35.37], [3.1, 2.62, 35.37], [1.7, 1.18, 35.37], [1.61, 4.06, 33.27], [3.1, 2.62, 33.27], [1.7, 1.18, 33.27], [3.01, 5.5, 33.27], [3.1, 2.62, 31.13], [1.7, 1.18, 31.17], [3.01, 5.5, 31.13], [1.61, 4.06, 31.16], [1.7, 1.18, 29.01], [3.01, 5.5, 29.03], [1.61, 4.06, 29.03], [3.09, 2.62, 29.04], [3.0, 5.49, 26.87], [1.6, 4.07, 26.75], [3.07, 2.64, 26.82], [1.7, 1.17, 27.02], [0.12, 5.51, 43.84], [4.5, 4.07, 43.85], [0.21, 2.63, 43.84], [4.58, 1.19, 43.84], [4.5, 4.07, 41.72], [0.21, 2.63, 41.69], [4.58, 1.19, 41.72], [0.12, 5.51, 41.7], [0.21, 2.63, 39.59], [4.58, 1.19, 39.57], [0.12, 5.51, 39.59], [4.5, 4.07, 39.57], [4.59, 1.19, 37.46], [0.12, 5.51, 37.46], [4.5, 4.07, 37.46], [0.21, 2.63, 37.46], [0.12, 5.51, 35.37], [4.5, 4.07, 35.37], [0.21, 2.62, 35.37], [4.59, 1.18, 35.37], [4.5, 4.06, 33.27], [0.21, 2.62, 33.27], [4.59, 1.18, 33.27], [0.13, 5.5, 33.27], [0.21, 2.62, 31.13], [4.58, 1.18, 31.16], [0.12, 5.5, 31.13], [4.5, 4.06, 31.17], [4.58, 1.18, 29.02], [0.12, 5.5, 29.04], [4.5, 4.06, 29.0], [0.21, 2.62, 29.03], [0.13, 5.5, 26.84], [4.5, 4.05, 27.01], [0.23, 2.62, 26.86], [4.59, 1.18, 26.77]], "relaxed_positions_A": [[4.8, 1.56, 6.55], [4.1, 3.86, 6.65], [1.29, 1.42, 6.58], [1.71, 3.7, 6.68], [4.5, 1.13, 8.55], [1.47, 4.09, 8.51], [3.43, 2.86, 8.6], [-0.03, 5.16, 8.45], [2.82, 5.53, 8.47], [0.63, 2.26, 8.65], [1.75, 3.92, 10.52], [1.43, 1.33, 10.66], [4.19, 4.09, 10.61], [4.72, 1.11, 10.64], [1.51, 4.14, 12.6], [4.49, 1.24, 12.6], [0.11, 5.5, 12.6], [3.18, 2.52, 12.6], [0.28, 2.45, 12.6], [3.16, 5.42, 12.6], [4.69, 1.05, 14.55], [4.25, 4.28, 14.6], [1.45, 1.39, 14.6], [1.72, 3.93, 14.66], [4.48, 1.25, 16.61], [1.52, 4.12, 16.61], [3.08, 2.61, 16.61], [0.2, 5.4, 16.61], [3.07, 5.33, 16.61], [0.36, 2.53, 16.61], [1.72, 3.93, 18.56], [1.45, 1.39, 18.62], [4.25, 4.28, 18.62], [4.69, 1.05, 18.68], [1.53, 4.13, 20.64], [4.52, 1.27, 20.64], [0.04, 5.4, 20.69], [3.23, 2.55, 20.65], [0.31, 2.41, 20.63], [3.12, 5.45, 20.64], [4.63, 1.06, 22.62], [4.37, 4.36, 22.61], [1.58, 1.44, 22.9], [1.67, 3.96, 22.75], [4.51, 1.28, 24.66], [1.55, 4.18, 24.64], [3.03, 2.63, 24.7], [0.18, 5.46, 24.67], [2.99, 5.43, 24.7], [0.3, 2.63, 24.7], [3.01, 5.52, 43.72], [1.61, 4.08, 43.73], [3.1, 2.64, 43.72], [1.7, 1.2, 43.73], [1.61, 4.08, 41.6], [3.1, 2.64, 41.58], [1.7, 1.2, 41.6], [3.01, 5.52, 41.58], [3.1, 2.64, 39.48], [1.7, 1.2, 39.46], [3.01, 5.52, 39.48], [1.61, 4.08, 39.46], [1.7, 1.2, 37.35], [3.01, 5.52, 37.35], [1.61, 4.08, 37.35], [3.1, 2.64, 37.35], [3.01, 5.52, 35.25], [1.61, 4.08, 35.25], [3.1, 2.63, 35.25], [1.7, 1.19, 35.25], [1.61, 4.07, 33.15], [3.1, 2.63, 33.15], [1.7, 1.19, 33.15], [3.01, 5.51, 33.15], [3.1, 2.62, 31.05], [1.7, 1.18, 31.07], [3.01, 5.5, 31.05], [1.61, 4.06, 31.05], [1.7, 1.16, 28.96], [3.01, 5.49, 28.94], [1.61, 4.05, 28.96], [3.09, 2.62, 28.94], [3.01, 5.47, 26.83], [1.61, 4.05, 26.73], [3.08, 2.62, 26.81], [1.71, 1.15, 26.95], [0.12, 5.52, 43.72], [4.5, 4.08, 43.73], [0.21, 2.64, 43.72], [4.58, 1.2, 43.73], [4.5, 4.08, 41.6], [0.21, 2.64, 41.58], [4.58, 1.2, 41.6], [0.12, 5.52, 41.58], [0.21, 2.64, 39.48], [4.59, 1.2, 39.46], [0.12, 5.52, 39.48], [4.5, 4.08, 39.46], [4.59, 1.2, 37.35], [0.13, 5.52, 37.35], [4.5, 4.08, 37.35], [0.21, 2.64, 37.35], [0.13, 5.52, 35.25], [4.5, 4.08, 35.25], [0.21, 2.63, 35.25], [4.59, 1.19, 35.25], [4.5, 4.07, 33.15], [0.21, 2.63, 33.15], [4.59, 1.19, 33.15], [0.13, 5.51, 33.15], [0.21, 2.62, 31.05], [4.59, 1.18, 31.04], [0.13, 5.5, 31.05], [4.5, 4.06, 31.07], [4.59, 1.17, 28.96], [0.13, 5.49, 28.94], [4.5, 4.05, 28.95], [0.22, 2.61, 28.94], [0.13, 5.48, 26.8], [4.51, 4.04, 26.94], [0.23, 2.61, 26.83], [4.59, 1.16, 26.83]], "largest_force_eV_per_A": 0.057}, "notes_on_the_results": {"warnings": ["The comparison with measurements had no search of the whole zone, and took every spin–orbit shift from r²SCAN, so it doesn't test how the edges of Pb₂ZrTiO₆ are found here."]}, "run_times": ["structure search with the learned potential PET-MAD and D3 (122 atoms): 394 s on 16 vCPUs (AMD EPYC).", "r²SCAN+rVV10 potentials and edges of a bulk crystal in our DFT code, 2 runs (4 to 10 atoms): 7 s each on 16 vCPUs (AMD EPYC).", "HSE06 band edges of a bulk crystal in our DFT code, 2 runs (4 to 10 atoms): 9 to 39 s each on 16 vCPUs (AMD EPYC, Intel Xeon).", "r²SCAN+rVV10 relaxation of a slab in our DFT code, 5 runs (50 to 122 atoms): 45 to 1,761 s each on 16 vCPUs (AMD EPYC).", "r²SCAN+rVV10 single point of a slab in our DFT code, 5 runs (50 to 122 atoms): 17 to 276 s each on 16 vCPUs (AMD EPYC).", "HSE06 band edges of Pb₂ZrTiO₆, at listed points and over the zone, in our DFT code (10 atoms): 21 s on 16 vCPUs (AMD EPYC).", "HSE06 band edges of Pb₂ZrTiO₆ over the zone, without and with spin–orbit coupling, each started from r²SCAN, in our DFT code (10 atoms): 351 s on 16 vCPUs (Intel Xeon).", "HSE06 band edges of NiO, at listed points and over the zone, in our DFT code (4 atoms): 10 s on 16 vCPUs (AMD EPYC)."]}